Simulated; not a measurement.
{"series": "Reactions with HI in the gas: protolysis, by its H–I, at a precursor's CH3", "what_changes": "the precursor, which may be a fragment of one or the product of its earlier exchanges, and may never have been made", "about": "These values are gathered from the members' own records, and the series may have further members that aren't given here. A pair of members is compared in the methods that have both. The methods disagree on it if two put it in opposite orders, each by more than any stated margin, and it's otherwise too close to tell if one is within that margin. Signs are counted likewise. A percentage is null where the mean size is within the margin. Agreement between methods doesn't show that they're right.", "quantities": [{"quantity": "the reaction's enthalpy at 298 K, in kJ/mol", "methods_and_checks": ["Single points in def2-TZVPD in PySCF, on ωB97X-D3(BJ) structures (or in a few cases ωB97X-V's) that the learned potential OrbMol-v2 proposed, with harmonic thermal terms. Each is one reaction of free molecules in the gas, which was listed by rule, and the pair may react faster in another way. Against measurements on small molecules, ωB97M-V missed three of our five marks. Its reaction enthalpies are off by 7 kJ/mol on average (8%) in 27 cases with no transition metal, which passed, and by 20 (24%) in 14 with one, which missed. Its 16 rates of abstraction are off threefold on average, which passed. Its 12 other rates are off twentyfold, and their changes between like cases by 106%, which missed. The worst are its only two of transition metals: Ti(NMe2)4 with NH3 is ten million times too slow, for no known reason, and Fe(CO)4 with H2, which changes spin, 20,000 times too fast. Its 20 activation energies are off by 7 kJ/mol (42%), which missed. In that order CCSD(T), which lacks that Ti case, is off by 6%, 16%, elevenfold, eightfold and 21%. Four more cases have no calculated rate. Nearly all the rates are of silanes and germanes, and none is of Mo, W, Ru, Rh or Ir, nor of an exchange between centres, a silylation, an addition to an oxo or a transfer of O."], "members": [{"member": "Al(CH3)2Cl + HI → Al(CH3)ClI + CH4", "ωB97M-V": -140.7, "PW6B95-D3(BJ)": -147.4, "PBE0-D3(BJ)": -145.8, "r²SCAN-D4": -146.5}, {"member": "Al(CH3)2I + HI → Al(CH3)I2 + CH4", "ωB97M-V": -141.4, "PW6B95-D3(BJ)": -149.2, "PBE0-D3(BJ)": -147.1, "r²SCAN-D4": -147.2}, {"member": "Al(CH3)3 + HI → Al(CH3)2I + CH4", "ωB97M-V": -159.1, "PW6B95-D3(BJ)": -165.1, "PBE0-D3(BJ)": -164.1, "r²SCAN-D4": -164.2}, {"member": "Al(CH3)ClI + HI → AlClI2 + CH4", "ωB97M-V": -125.9, "PW6B95-D3(BJ)": -133.9, "PBE0-D3(BJ)": -131.4, "r²SCAN-D4": -131.6}, {"member": "Al(CH3)I2 + HI → AlI3 + CH4", "ωB97M-V": -127.9, "PW6B95-D3(BJ)": -136.8, "PBE0-D3(BJ)": -133.8, "r²SCAN-D4": -133.4}, {"member": "Al(CH3CH(CH3)O)(CH3)2 + HI → Al(CH3CH(CH3)O)(CH3)I + CH4", "ωB97M-V": -154.3, "PW6B95-D3(BJ)": -160.9, "PBE0-D3(BJ)": -159.1, "r²SCAN-D4": -159.1}, {"member": "Al(CH3CH(CH3)O)(CH3)I + HI → Al(CH3CH(CH3)O)I2 + CH4", "ωB97M-V": -128.2, "PW6B95-D3(BJ)": -135.5, "PBE0-D3(BJ)": -133.4, "r²SCAN-D4": -134.2}, {"member": "AlH(CH3)2 + HI → AlH(CH3)I + CH4", "ωB97M-V": -154.2, "PW6B95-D3(BJ)": -160.3, "PBE0-D3(BJ)": -159.1, "r²SCAN-D4": -159.6}, {"member": "AlH(CH3)I + HI → AlHI2 + CH4", "ωB97M-V": -137.5, "PW6B95-D3(BJ)": -145.3, "PBE0-D3(BJ)": -143.1, "r²SCAN-D4": -143.5}, {"member": "B(CH3)3 + HI → BI(CH3)2 + CH4", "ωB97M-V": -67.6, "PW6B95-D3(BJ)": -74.2, "PBE0-D3(BJ)": -72.9, "r²SCAN-D4": -74.0}, {"member": "BI(CH3)2 + HI → BI2CH3 + CH4", "ωB97M-V": -44.9, "PW6B95-D3(BJ)": -53.5, "PBE0-D3(BJ)": -50.8, "r²SCAN-D4": -51.6}, {"member": "BI2CH3 + HI → BI3 + CH4", "ωB97M-V": -33.7, "PW6B95-D3(BJ)": -44.3, "PBE0-D3(BJ)": -40.2, "r²SCAN-D4": -41.1}, {"member": "Ga(CH3)2I + HI → Ga(CH3)I2 + CH4", "ωB97M-V": -133.1, "PW6B95-D3(BJ)": -142.6, "PBE0-D3(BJ)": -139.0, "r²SCAN-D4": -139.9}, {"member": "Ga(CH3)3 + HI → Ga(CH3)2I + CH4", "ωB97M-V": -157.1, "PW6B95-D3(BJ)": -165.0, "PBE0-D3(BJ)": -162.7, "r²SCAN-D4": -163.8}, {"member": "Ga(CH3)I2 + HI → GaI3 + CH4", "ωB97M-V": -117.7, "PW6B95-D3(BJ)": -127.6, "PBE0-D3(BJ)": -123.4, "r²SCAN-D4": -123.4}, {"member": "In(CH3)2I + HI → In(CH3)I2 + CH4", "ωB97M-V": -155.5, "PW6B95-D3(BJ)": -165.0, "PBE0-D3(BJ)": -161.0, "r²SCAN-D4": -162.1}, {"member": "In(CH3)3 + HI → In(CH3)2I + CH4", "ωB97M-V": -182.5, "PW6B95-D3(BJ)": -191.2, "PBE0-D3(BJ)": -188.7, "r²SCAN-D4": -191.2}, {"member": "In(CH3)I2 + HI → InI3 + CH4", "ωB97M-V": -139.2, "PW6B95-D3(BJ)": -148.5, "PBE0-D3(BJ)": -144.1, "r²SCAN-D4": -144.3}, {"member": "Nb(CH3)3Cl2 + HI → Nb(CH3)2Cl2I + CH4", "ωB97M-V": -133.5, "PW6B95-D3(BJ)": -148.7, "PBE0-D3(BJ)": -143.9, "r²SCAN-D4": -145.3}, {"member": "Pt(CH3)(cod)I + HI → Pt(cod)I2 + CH4 (cod is 1,5-cyclooctadiene, C8H12)", "ωB97M-V": -120.7, "PW6B95-D3(BJ)": -132.5, "PBE0-D3(BJ)": -127.8, "r²SCAN-D4": -123.4}, {"member": "Pt(CH3)2(CO)2 + HI → Pt(CH3)I(CO)2 + CH4", "ωB97M-V": -131.5, "PW6B95-D3(BJ)": -139.2, "PBE0-D3(BJ)": -135.0, "r²SCAN-D4": -132.7}, {"member": "Pt(CH3)2(cod) + HI → Pt(CH3)(cod)I + CH4 (cod is 1,5-cyclooctadiene, C8H12)", "ωB97M-V": -153.3, "PW6B95-D3(BJ)": -162.1, "PBE0-D3(BJ)": -157.9, "r²SCAN-D4": -153.2}, {"member": "Pt(CH3)2CpI + HI → Pt(CH3)CpI2 + CH4 (Cp is cyclopentadienyl, C5H5)", "ωB97M-V": -96.9, "PW6B95-D3(BJ)": -106.8, "PBE0-D3(BJ)": -101.6, "r²SCAN-D4": -97.6}, {"member": "Pt(CH3)3Cp + HI → Pt(CH3)2CpI + CH4 (Cp is cyclopentadienyl, C5H5)", "note": "Its own record has doubts.", "ωB97M-V": -114.3, "PW6B95-D3(BJ)": -123.0, "PBE0-D3(BJ)": -119.2, "r²SCAN-D4": -115.9}, {"member": "Pt(CH3)CpI2 + HI → PtCpI3 + CH4 (Cp is cyclopentadienyl, C5H5)", "ωB97M-V": -77.6, "PW6B95-D3(BJ)": -89.9, "PBE0-D3(BJ)": -82.8, "r²SCAN-D4": -77.9}, {"member": "Pt(CH3)I(CO)2 + HI → PtI2(CO)2 + CH4", "ωB97M-V": -122.3, "PW6B95-D3(BJ)": -128.9, "PBE0-D3(BJ)": -122.1, "r²SCAN-D4": -114.2}, {"member": "Pt(MeCp)(CH3)2I + HI → Pt(MeCp)(CH3)I2 + CH4 (MeCp is methylcyclopentadienyl, C6H7)", "note": "Its own record has doubts.", "ωB97M-V": -101.1, "PW6B95-D3(BJ)": -111.4, "PBE0-D3(BJ)": -106.7, "r²SCAN-D4": -102.2}, {"member": "Pt(MeCp)(CH3)3 + HI → Pt(MeCp)(CH3)2I + CH4 (MeCp is methylcyclopentadienyl, C6H7)", "ωB97M-V": -117.0, "PW6B95-D3(BJ)": -125.7, "PBE0-D3(BJ)": -122.0, "r²SCAN-D4": -118.7}, {"member": "Pt(MeCp)(CH3)I2 + HI → Pt(MeCp)I3 + CH4 (MeCp is methylcyclopentadienyl, C6H7)", "ωB97M-V": -81.4, "PW6B95-D3(BJ)": -93.9, "PBE0-D3(BJ)": -86.4, "r²SCAN-D4": -81.8}, {"member": "Ru(CH3)Cp(CO)2 + HI → RuCpI(CO)2 + CH4 (Cp is cyclopentadienyl, C5H5)", "ωB97M-V": -150.4, "PW6B95-D3(BJ)": -154.8, "PBE0-D3(BJ)": -149.3, "r²SCAN-D4": -141.2}, {"member": "Si(CH3)3(N(CH3)2) + HI → SiI(CH3)2(N(CH3)2) + CH4", "ωB97M-V": -107.2, "PW6B95-D3(BJ)": -113.7, "PBE0-D3(BJ)": -112.5, "r²SCAN-D4": -111.7}, {"member": "Si(CH3)4 + HI → SiI(CH3)3 + CH4", "ωB97M-V": -96.4, "PW6B95-D3(BJ)": -102.4, "PBE0-D3(BJ)": -101.4, "r²SCAN-D4": -100.0}, {"member": "SiCl(CH3)3 + HI → SiClI(CH3)2 + CH4", "ωB97M-V": -79.0, "PW6B95-D3(BJ)": -85.9, "PBE0-D3(BJ)": -84.3, "r²SCAN-D4": -83.2}, {"member": "SiClI(CH3)2 + HI → SiClI2CH3 + CH4", "ωB97M-V": -63.6, "PW6B95-D3(BJ)": -72.6, "PBE0-D3(BJ)": -69.5, "r²SCAN-D4": -68.3}, {"member": "SiClI2CH3 + HI → SiClI3 + CH4", "ωB97M-V": -51.9, "PW6B95-D3(BJ)": -62.6, "PBE0-D3(BJ)": -58.2, "r²SCAN-D4": -56.5}, {"member": "SiH(CH3)3 + HI → SiHI(CH3)2 + CH4", "ωB97M-V": -91.0, "PW6B95-D3(BJ)": -97.1, "PBE0-D3(BJ)": -96.0, "r²SCAN-D4": -94.9}, {"member": "SiHI(CH3)2 + HI → SiHI2CH3 + CH4", "ωB97M-V": -73.6, "PW6B95-D3(BJ)": -81.9, "PBE0-D3(BJ)": -79.5, "r²SCAN-D4": -78.5}, {"member": "SiHI2CH3 + HI → SiHI3 + CH4", "ωB97M-V": -60.7, "PW6B95-D3(BJ)": -71.0, "PBE0-D3(BJ)": -67.3, "r²SCAN-D4": -66.2}, {"member": "SiI(CH3)2(N(CH3)2) + HI → SiI2(CH3)(N(CH3)2) + CH4", "ωB97M-V": -73.5, "PW6B95-D3(BJ)": -82.6, "PBE0-D3(BJ)": -79.9, "r²SCAN-D4": -77.6}, {"member": "SiI(CH3)3 + HI → SiI2(CH3)2 + CH4", "ωB97M-V": -78.4, "PW6B95-D3(BJ)": -86.7, "PBE0-D3(BJ)": -84.3, "r²SCAN-D4": -83.0}, {"member": "SiI2(CH3)(N(CH3)2) + HI → SiI3N(CH3)2 + CH4", "ωB97M-V": -59.5, "PW6B95-D3(BJ)": -70.2, "PBE0-D3(BJ)": -66.4, "r²SCAN-D4": -63.6}, {"member": "SiI2(CH3)2 + HI → SiI3CH3 + CH4", "ωB97M-V": -64.4, "PW6B95-D3(BJ)": -74.7, "PBE0-D3(BJ)": -71.0, "r²SCAN-D4": -69.3}, {"member": "SiI3CH3 + HI → SiI4 + CH4", "ωB97M-V": -53.6, "PW6B95-D3(BJ)": -65.5, "PBE0-D3(BJ)": -60.5, "r²SCAN-D4": -58.4}, {"member": "Sn(CH3)2I2 + HI → Sn(CH3)I3 + CH4", "ωB97M-V": -111.5, "PW6B95-D3(BJ)": -122.6, "PBE0-D3(BJ)": -117.9, "r²SCAN-D4": -118.1}, {"member": "Sn(CH3)3I + HI → Sn(CH3)2I2 + CH4", "ωB97M-V": -126.5, "PW6B95-D3(BJ)": -136.4, "PBE0-D3(BJ)": -132.7, "r²SCAN-D4": -133.6}, {"member": "Sn(CH3)4 + HI → Sn(CH3)3I + CH4", "ωB97M-V": -143.6, "PW6B95-D3(BJ)": -151.6, "PBE0-D3(BJ)": -149.0, "r²SCAN-D4": -149.8}, {"member": "Sn(CH3)I3 + HI → SnI4 + CH4", "ωB97M-V": -99.0, "PW6B95-D3(BJ)": -110.7, "PBE0-D3(BJ)": -105.1, "r²SCAN-D4": -104.2}, {"member": "Ta(CH3)2Cl2I + HI → Ta(CH3)Cl2I2 + CH4", "ωB97M-V": -119.4, "PW6B95-D3(BJ)": -135.2, "PBE0-D3(BJ)": -129.8, "r²SCAN-D4": -129.7}, {"member": "Ta(CH3)3Cl2 + HI → Ta(CH3)2Cl2I + CH4", "ωB97M-V": -133.3, "PW6B95-D3(BJ)": -146.6, "PBE0-D3(BJ)": -141.6, "r²SCAN-D4": -142.3}, {"member": "Ta(CH3)Cl2I2 + HI → TaCl2I3 + CH4", "ωB97M-V": -114.6, "PW6B95-D3(BJ)": -133.5, "PBE0-D3(BJ)": -127.3, "r²SCAN-D4": -126.8}, {"member": "Ti(CH3)2Cp2 + HI → Ti(CH3)Cp2I + CH4 (Cp is cyclopentadienyl, C5H5)", "ωB97M-V": -181.1, "PW6B95-D3(BJ)": -196.1, "PBE0-D3(BJ)": -192.5, "r²SCAN-D4": -188.0}, {"member": "Ti(CH3)Cl3 + HI → TiCl3I + CH4", "ωB97M-V": -133.1, "PW6B95-D3(BJ)": -152.6, "PBE0-D3(BJ)": -149.2, "r²SCAN-D4": -156.9}, {"member": "W(CH3)6 + HI → W(CH3)5I + CH4", "ωB97M-V": -137.1, "PW6B95-D3(BJ)": -150.9, "PBE0-D3(BJ)": -146.3, "r²SCAN-D4": -143.8}, {"member": "Zn(CH3)2 + HI → Zn(CH3)I + CH4", "ωB97M-V": -173.5, "PW6B95-D3(BJ)": -180.6, "PBE0-D3(BJ)": -177.6, "r²SCAN-D4": -176.5}], "agreement": {"margin": 4.0, "all methods": {"on_each_member's_sign": {"agree": 54, "disagree": 0}, "on_each_pair's_order": {"agree": 1277, "disagree": 13, "too_close_to_tell": 141}}, "PW6B95-D3(BJ) against ωB97M-V": {"on_each_member's_sign": {"agree": 54, "disagree": 0}, "on_each_pair's_order": {"agree": 1298, "disagree": 4, "too_close_to_tell": 129}, "mean_difference": -9.65, "mean_absolute_difference_as_percent_of_the_mean_size": 8.5, "mean_absolute_difference_in_changes_between_members_as_percent_of_their_mean_size": 7.9}, "PBE0-D3(BJ) against ωB97M-V": {"on_each_member's_sign": {"agree": 54, "disagree": 0}, "on_each_pair's_order": {"agree": 1314, "disagree": 3, "too_close_to_tell": 114}, "mean_difference": -6.08, "mean_absolute_difference_as_percent_of_the_mean_size": 5.4, "mean_absolute_difference_in_changes_between_members_as_percent_of_their_mean_size": 5.6}, "r²SCAN-D4 against ωB97M-V": {"on_each_member's_sign": {"agree": 54, "disagree": 0}, "on_each_pair's_order": {"agree": 1299, "disagree": 13, "too_close_to_tell": 119}, "mean_difference": -4.99, "mean_absolute_difference_as_percent_of_the_mean_size": 5.0, "mean_absolute_difference_in_changes_between_members_as_percent_of_their_mean_size": 10.1}}}, {"quantity": "the enthalpy of the fastest path's highest saddle over the free reactants at 298 K, in kJ/mol", "methods_and_checks": ["Single points in def2-TZVPD in PySCF, on ωB97X-D3(BJ) structures (or in a few cases ωB97X-V's) that the learned potential OrbMol-v2 proposed, with harmonic thermal terms. Each is one reaction of free molecules in the gas, which was listed by rule, and the pair may react faster in another way. Against measurements on small molecules, ωB97M-V missed three of our five marks. Its reaction enthalpies are off by 7 kJ/mol on average (8%) in 27 cases with no transition metal, which passed, and by 20 (24%) in 14 with one, which missed. Its 16 rates of abstraction are off threefold on average, which passed. Its 12 other rates are off twentyfold, and their changes between like cases by 106%, which missed. The worst are its only two of transition metals: Ti(NMe2)4 with NH3 is ten million times too slow, for no known reason, and Fe(CO)4 with H2, which changes spin, 20,000 times too fast. Its 20 activation energies are off by 7 kJ/mol (42%), which missed. In that order CCSD(T), which lacks that Ti case, is off by 6%, 16%, elevenfold, eightfold and 21%. Four more cases have no calculated rate. Nearly all the rates are of silanes and germanes, and none is of Mo, W, Ru, Rh or Ir, nor of an exchange between centres, a silylation, an addition to an oxo or a transfer of O."], "members": [{"member": "Al(CH3)2Cl + HI → Al(CH3)ClI + CH4", "ωB97M-V": 18.9, "PW6B95-D3(BJ)": 8.0, "PBE0-D3(BJ)": -2.8, "r²SCAN-D4": -6.4}, {"member": "Al(CH3)2I + HI → Al(CH3)I2 + CH4", "ωB97M-V": 18.2, "PW6B95-D3(BJ)": 6.8, "PBE0-D3(BJ)": -3.6, "r²SCAN-D4": -5.6}, {"member": "Al(CH3)3 + HI → Al(CH3)2I + CH4", "ωB97M-V": 5.9, "PW6B95-D3(BJ)": -3.6, "PBE0-D3(BJ)": -13.4, "r²SCAN-D4": -16.7}, {"member": "Al(CH3)ClI + HI → AlClI2 + CH4", "ωB97M-V": 28.0, "PW6B95-D3(BJ)": 15.9, "PBE0-D3(BJ)": 5.0, "r²SCAN-D4": 3.0}, {"member": "Al(CH3)I2 + HI → AlI3 + CH4", "ωB97M-V": 27.2, "PW6B95-D3(BJ)": 15.0, "PBE0-D3(BJ)": 4.3, "r²SCAN-D4": 4.1}, {"member": "Al(CH3CH(CH3)O)(CH3)2 + HI → Al(CH3CH(CH3)O)(CH3)I + CH4", "ωB97M-V": 17.4, "PW6B95-D3(BJ)": 7.0, "PBE0-D3(BJ)": -3.3, "r²SCAN-D4": -6.7}, {"member": "Al(CH3CH(CH3)O)(CH3)I + HI → Al(CH3CH(CH3)O)I2 + CH4", "ωB97M-V": 32.3, "PW6B95-D3(BJ)": 19.6, "PBE0-D3(BJ)": 9.5, "r²SCAN-D4": 7.8}, {"member": "AlH(CH3)2 + HI → AlH(CH3)I + CH4", "ωB97M-V": 8.9, "PW6B95-D3(BJ)": -1.5, "PBE0-D3(BJ)": -11.5, "r²SCAN-D4": -15.3}, {"member": "AlH(CH3)I + HI → AlHI2 + CH4", "ωB97M-V": 20.3, "PW6B95-D3(BJ)": 8.3, "PBE0-D3(BJ)": -2.2, "r²SCAN-D4": -4.7}, {"member": "B(CH3)3 + HI → BI(CH3)2 + CH4", "ωB97M-V": 71.7, "PW6B95-D3(BJ)": 61.3, "PBE0-D3(BJ)": 46.8, "r²SCAN-D4": 46.5}, {"member": "BI(CH3)2 + HI → BI2CH3 + CH4", "ωB97M-V": 98.2, "PW6B95-D3(BJ)": 87.7, "PBE0-D3(BJ)": 73.2, "r²SCAN-D4": 76.7}, {"member": "BI2CH3 + HI → BI3 + CH4", "ωB97M-V": 117.4, "PW6B95-D3(BJ)": 107.7, "PBE0-D3(BJ)": 93.2, "r²SCAN-D4": 100.3}, {"member": "Ga(CH3)2I + HI → Ga(CH3)I2 + CH4", "ωB97M-V": 42.9, "PW6B95-D3(BJ)": 33.0, "PBE0-D3(BJ)": 21.0, "r²SCAN-D4": 17.0}, {"member": "Ga(CH3)3 + HI → Ga(CH3)2I + CH4", "ωB97M-V": 20.5, "PW6B95-D3(BJ)": 11.9, "PBE0-D3(BJ)": 0.6, "r²SCAN-D4": -5.1}, {"member": "Ga(CH3)I2 + HI → GaI3 + CH4", "ωB97M-V": 57.8, "PW6B95-D3(BJ)": 47.9, "PBE0-D3(BJ)": 35.3, "r²SCAN-D4": 33.2}, {"member": "In(CH3)2I + HI → In(CH3)I2 + CH4", "ωB97M-V": 38.0, "PW6B95-D3(BJ)": 29.4, "PBE0-D3(BJ)": 18.9, "r²SCAN-D4": 14.5}, {"member": "In(CH3)3 + HI → In(CH3)2I + CH4", "ωB97M-V": 13.6, "PW6B95-D3(BJ)": 5.7, "PBE0-D3(BJ)": -4.0, "r²SCAN-D4": -10.4}, {"member": "In(CH3)I2 + HI → InI3 + CH4", "ωB97M-V": 53.5, "PW6B95-D3(BJ)": 45.8, "PBE0-D3(BJ)": 34.3, "r²SCAN-D4": 31.8}, {"member": "Nb(CH3)3Cl2 + HI → Nb(CH3)2Cl2I + CH4", "ωB97M-V": 40.4, "PW6B95-D3(BJ)": 29.5, "PBE0-D3(BJ)": 22.2, "r²SCAN-D4": 21.4}, {"member": "Pt(CH3)(cod)I + HI → Pt(cod)I2 + CH4 (cod is 1,5-cyclooctadiene, C8H12)", "ωB97M-V": 59.1, "PW6B95-D3(BJ)": 49.6, "PBE0-D3(BJ)": 37.8, "r²SCAN-D4": 40.3}, {"member": "Pt(CH3)2(CO)2 + HI → Pt(CH3)I(CO)2 + CH4", "ωB97M-V": 64.4, "PW6B95-D3(BJ)": 57.3, "PBE0-D3(BJ)": 45.2, "r²SCAN-D4": 43.6}, {"member": "Pt(CH3)2(cod) + HI → Pt(CH3)(cod)I + CH4 (cod is 1,5-cyclooctadiene, C8H12)", "ωB97M-V": 26.2, "PW6B95-D3(BJ)": 18.6, "PBE0-D3(BJ)": 6.8, "r²SCAN-D4": 7.7}, {"member": "Pt(CH3)2CpI + HI → Pt(CH3)CpI2 + CH4 (Cp is cyclopentadienyl, C5H5)", "ωB97M-V": 111.9, "PW6B95-D3(BJ)": 103.0, "PBE0-D3(BJ)": 91.3, "r²SCAN-D4": 92.4}, {"member": "Pt(CH3)3Cp + HI → Pt(CH3)2CpI + CH4 (Cp is cyclopentadienyl, C5H5)", "note": "Its own record has doubts.", "ωB97M-V": 93.1, "PW6B95-D3(BJ)": 86.2, "PBE0-D3(BJ)": 77.9, "r²SCAN-D4": 76.2}, {"member": "Pt(CH3)CpI2 + HI → PtCpI3 + CH4 (Cp is cyclopentadienyl, C5H5)", "ωB97M-V": 142.3, "PW6B95-D3(BJ)": 130.1, "PBE0-D3(BJ)": 121.9, "r²SCAN-D4": 124.3}, {"member": "Pt(CH3)I(CO)2 + HI → PtI2(CO)2 + CH4", "ωB97M-V": 94.4, "PW6B95-D3(BJ)": 86.8, "PBE0-D3(BJ)": 74.7, "r²SCAN-D4": 75.1}, {"member": "Pt(MeCp)(CH3)2I + HI → Pt(MeCp)(CH3)I2 + CH4 (MeCp is methylcyclopentadienyl, C6H7)", "note": "Its own record has doubts.", "ωB97M-V": 103.8, "PBE0-D3(BJ)": 91.9, "r²SCAN-D4": 85.5}, {"member": "Pt(MeCp)(CH3)3 + HI → Pt(MeCp)(CH3)2I + CH4 (MeCp is methylcyclopentadienyl, C6H7)", "ωB97M-V": 83.6, "PW6B95-D3(BJ)": 75.9, "PBE0-D3(BJ)": 64.5, "r²SCAN-D4": 64.5}, {"member": "Pt(MeCp)(CH3)I2 + HI → Pt(MeCp)I3 + CH4 (MeCp is methylcyclopentadienyl, C6H7)", "ωB97M-V": 136.7, "PW6B95-D3(BJ)": 125.1, "PBE0-D3(BJ)": 116.5, "r²SCAN-D4": 119.0}, {"member": "Ru(CH3)Cp(CO)2 + HI → RuCpI(CO)2 + CH4 (Cp is cyclopentadienyl, C5H5)", "ωB97M-V": 67.0, "PW6B95-D3(BJ)": 65.1, "PBE0-D3(BJ)": 55.8, "r²SCAN-D4": 59.4}, {"member": "Si(CH3)3(N(CH3)2) + HI → SiI(CH3)2(N(CH3)2) + CH4", "ωB97M-V": 107.0, "PW6B95-D3(BJ)": 100.7, "PBE0-D3(BJ)": 88.9, "r²SCAN-D4": 88.6}, {"member": "Si(CH3)4 + HI → SiI(CH3)3 + CH4", "ωB97M-V": 133.1, "PW6B95-D3(BJ)": 128.3, "PBE0-D3(BJ)": 120.7, "r²SCAN-D4": 123.0}, {"member": "SiCl(CH3)3 + HI → SiClI(CH3)2 + CH4", "ωB97M-V": 145.7, "PW6B95-D3(BJ)": 137.4, "PBE0-D3(BJ)": 128.0, "r²SCAN-D4": 131.2}, {"member": "SiClI(CH3)2 + HI → SiClI2CH3 + CH4", "ωB97M-V": 184.7, "PW6B95-D3(BJ)": 172.4, "PBE0-D3(BJ)": 164.3, "r²SCAN-D4": 169.1}, {"member": "SiClI2CH3 + HI → SiClI3 + CH4", "ωB97M-V": 214.2, "PW6B95-D3(BJ)": 198.4, "PBE0-D3(BJ)": 190.0, "r²SCAN-D4": 196.6}, {"member": "SiH(CH3)3 + HI → SiHI(CH3)2 + CH4", "ωB97M-V": 135.2, "PW6B95-D3(BJ)": 129.2, "PBE0-D3(BJ)": 119.1, "r²SCAN-D4": 121.5}, {"member": "SiHI(CH3)2 + HI → SiHI2CH3 + CH4", "ωB97M-V": 155.5, "PW6B95-D3(BJ)": 144.5, "PBE0-D3(BJ)": 134.0, "r²SCAN-D4": 137.4}, {"member": "SiHI2CH3 + HI → SiHI3 + CH4", "ωB97M-V": 189.9, "PW6B95-D3(BJ)": 175.6, "PBE0-D3(BJ)": 165.8, "r²SCAN-D4": 170.7}, {"member": "SiI(CH3)2(N(CH3)2) + HI → SiI2(CH3)(N(CH3)2) + CH4", "ωB97M-V": 164.7, "PW6B95-D3(BJ)": 155.7, "PBE0-D3(BJ)": 150.6, "r²SCAN-D4": 154.9}, {"member": "SiI(CH3)3 + HI → SiI2(CH3)2 + CH4", "ωB97M-V": 151.8, "PW6B95-D3(BJ)": 141.3, "PBE0-D3(BJ)": 132.5, "r²SCAN-D4": 136.6}, {"member": "SiI2(CH3)(N(CH3)2) + HI → SiI3N(CH3)2 + CH4", "ωB97M-V": 188.2, "PW6B95-D3(BJ)": 173.7, "PBE0-D3(BJ)": 170.3, "r²SCAN-D4": 175.1}, {"member": "SiI2(CH3)2 + HI → SiI3CH3 + CH4", "ωB97M-V": 189.2, "PW6B95-D3(BJ)": 174.9, "PBE0-D3(BJ)": 167.3, "r²SCAN-D4": 173.1}, {"member": "SiI3CH3 + HI → SiI4 + CH4", "ωB97M-V": 218.3, "PW6B95-D3(BJ)": 200.8, "PBE0-D3(BJ)": 192.9, "r²SCAN-D4": 200.7}, {"member": "Sn(CH3)2I2 + HI → Sn(CH3)I3 + CH4", "ωB97M-V": 117.6, "PW6B95-D3(BJ)": 105.0, "PBE0-D3(BJ)": 94.6, "r²SCAN-D4": 94.0}, {"member": "Sn(CH3)3I + HI → Sn(CH3)2I2 + CH4", "ωB97M-V": 85.9, "PW6B95-D3(BJ)": 75.7, "PBE0-D3(BJ)": 64.0, "r²SCAN-D4": 61.3}, {"member": "Sn(CH3)4 + HI → Sn(CH3)3I + CH4", "ωB97M-V": 80.2, "PW6B95-D3(BJ)": 72.6, "PBE0-D3(BJ)": 60.8, "r²SCAN-D4": 57.3}, {"member": "Sn(CH3)I3 + HI → SnI4 + CH4", "ωB97M-V": 148.3, "PW6B95-D3(BJ)": 133.1, "PBE0-D3(BJ)": 123.6, "r²SCAN-D4": 125.1}, {"member": "Ta(CH3)2Cl2I + HI → Ta(CH3)Cl2I2 + CH4", "ωB97M-V": 41.4, "PW6B95-D3(BJ)": 29.2, "PBE0-D3(BJ)": 24.0, "r²SCAN-D4": 26.5}, {"member": "Ta(CH3)3Cl2 + HI → Ta(CH3)2Cl2I + CH4", "ωB97M-V": 34.5, "PW6B95-D3(BJ)": 25.7, "PBE0-D3(BJ)": 19.4, "r²SCAN-D4": 19.6}, {"member": "Ta(CH3)Cl2I2 + HI → TaCl2I3 + CH4", "ωB97M-V": 38.5, "PW6B95-D3(BJ)": 24.4, "PBE0-D3(BJ)": 22.6, "r²SCAN-D4": 27.6}, {"member": "Ti(CH3)2Cp2 + HI → Ti(CH3)Cp2I + CH4 (Cp is cyclopentadienyl, C5H5)", "ωB97M-V": 12.2, "PW6B95-D3(BJ)": -3.6, "PBE0-D3(BJ)": -10.5, "r²SCAN-D4": -10.3}, {"member": "Ti(CH3)Cl3 + HI → TiCl3I + CH4", "ωB97M-V": 70.6, "PW6B95-D3(BJ)": 54.5, "PBE0-D3(BJ)": 46.6, "r²SCAN-D4": 44.5}, {"member": "W(CH3)6 + HI → W(CH3)5I + CH4", "ωB97M-V": 35.4, "PW6B95-D3(BJ)": 27.4, "PBE0-D3(BJ)": 30.5, "r²SCAN-D4": 32.5}, {"member": "Zn(CH3)2 + HI → Zn(CH3)I + CH4", "ωB97M-V": 35.5, "PW6B95-D3(BJ)": 25.9, "PBE0-D3(BJ)": 14.4, "r²SCAN-D4": 8.9}], "agreement": {"margin": 4.0, "all methods": {"on_each_member's_sign": {"agree": 44, "disagree": 9, "too_close_to_tell": 1}, "on_each_pair's_order": {"agree": 1324, "disagree": 8, "too_close_to_tell": 99}}, "PBE0-D3(BJ) against ωB97M-V": {"on_each_member's_sign": {"agree": 45, "disagree": 3, "too_close_to_tell": 6}, "on_each_pair's_order": {"agree": 1339, "disagree": 5, "too_close_to_tell": 87}, "mean_difference": -19.8, "mean_absolute_difference_as_percent_of_the_mean_size": 23.3, "mean_absolute_difference_in_changes_between_members_as_percent_of_their_mean_size": 6.1}, "r²SCAN-D4 against ωB97M-V": {"on_each_member's_sign": {"agree": 44, "disagree": 9, "too_close_to_tell": 1}, "on_each_pair's_order": {"agree": 1340, "disagree": 5, "too_close_to_tell": 86}, "mean_difference": -19.5, "mean_absolute_difference_as_percent_of_the_mean_size": 22.9, "mean_absolute_difference_in_changes_between_members_as_percent_of_their_mean_size": 8.4}, "PW6B95-D3(BJ) against ωB97M-V": {"on_each_member's_sign": {"agree": 50, "disagree": 0, "too_close_to_tell": 3}, "on_each_pair's_order": {"agree": 1289, "disagree": 0, "too_close_to_tell": 89}, "mean_difference": -10.4, "mean_absolute_difference_as_percent_of_the_mean_size": 12.3, "mean_absolute_difference_in_changes_between_members_as_percent_of_their_mean_size": 5.0}}}]}